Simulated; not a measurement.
{"subject": "Segregation of C to the Σ11 (113)[1-10] symmetric tilt boundary of Cu (fcc)", "series": ["Guests at the Σ11 (113)[1-10] symmetric tilt boundary of Cu (fcc), in which the guest changes", "C at the grain boundaries of Cu (fcc), in which the boundary changes", "C at the Σ11 (113)[1-10] symmetric tilt boundary of fcc metals, in which the host changes"], "method": "Plane-wave PAW r²SCAN, at a cutoff of 450 eV, with no spin–orbit coupling, zero-point energy or entropy. The periodic cell has 176 sites and one guest for every 0.85 nm² of the boundary, 9.8 Å from its images. Its size is fixed, and its second boundary, whose atoms are held, is 12.0 Å away. The learned potential PET-MAD proposed forms at the boundary from 47 starts. r²SCAN relaxed 6 of those forms, mostly the likeliest to be lowest. The perfect crystal, in a cell of 108 sites, was searched likewise. The starts had the guest both on sites and in holes, and an atom that it replaces goes to the perfect crystal. A guest beside a vacancy wasn't tried, and a large one may lie lower there. Relaxations ran to 0.015 eV/Å, looser than the program's default, on 4 k-points with a Gaussian smearing of 0.25 eV. Each energy is a single point on 30 k-points, at a smearing of 0.15 eV, with a search for lower electronic states, extrapolated to no smearing. In those the program solves a few k-points and interpolates to the rest, which isn't its default, and the search's trials take a coarser mesh. The other cells' meshes are about as dense. The other methods are such single points on r²SCAN's lowest structures, scaled to their own volume of Cu: PBEsol (390 eV, lengths × 0.9964) and RPBE (390 eV, lengths × 1.0269). Neighbours are an element's atoms up to 1.25 times as far as its nearest. A segregation energy is a form's energy less that of the guest's lowest form in the perfect crystal, so a negative one means that the boundary binds it. Whether the guest would dissolve or precipitate isn't tested.", "known_errors": "In our tests on 14 cases in metals, twice the area moved the lowest segregation energy by 0.04 eV on average (6% of the mean size, and at most 0.20 eV), and the change in the work of separation by 0.05 eV on average (5% of the mean size, and at most 0.39 eV). Harder searches on other potentials found a form over 0.05 eV lower, in the bulk or at the boundary, in none of 40 random cases, and on the faces in 1 of 40.", "lab_check": "This sort missed its lab check, of segregation energies in metals. Differences between guests' enthalpies in one metal were off by 0.43 eV, or 139% of their measured size. The median of three of our higher-energy boundaries stood for a polycrystal. Ours is the lowest site's energy at 0 K, while a measurement is made hot, and averages over many sites.", "clean_boundary": {"method": "r²SCAN", "crystal": "fcc", "sigma": 11, "disorientation_deg": 50.48, "energy_J_m2": 0.348, "excess_volume_A": 0.14, "work_of_separation_J_m2": 3.36, "roomiest_hole_radius_A": 1.92, "roomiest_hole_radius_in_the_bulk_A": 1.79, "repeat_in_coincidence_cells": 1, "found_by": "A search of 2,376 trials on interatomic potentials, ranked by the learned PET-MAD, varied the grains' slide, the boundary's number of atoms and its repeat, at the crystal's composition. r²SCAN relaxed the lowest candidates, and this is the lowest of those that ended soundly, or the simplest that ties with it."}, "in_the_perfect_crystal": [{"form": "interstitial", "r²SCAN": {"nearest_site_of_the_clean_cell_A": 1.79, "guest_to_neighbours_A": {"Cu": [1.9, 1.9, 1.91, 1.91, 1.91, 1.91]}, "guest_Voronoi_volume_A3": 6.9, "largest_move_of_the_host_A": 0.12, "guest_Bader_charge_e": -1.01}}, {"form": "off its site, with one Cu site left empty 1.6 Å away", "r²SCAN": {"site_without_the_guest": {"neighbours": "12 Cu at a mean 2.53 Å", "Voronoi_volume_A3": 11.4}, "guest_off_that_site_A": 1.55, "guest_to_neighbours_A": {"Cu": [1.89, 1.89, 1.89, 1.89, 2.04]}, "guest_Voronoi_volume_A3": 9.7, "largest_move_of_the_host_A": 0.09, "guest_Bader_charge_e": -0.89, "above_the_lowest_eV": 1.0}}], "at_the_boundary": [{"form": "interstitial, on the plane", "such_places_per_nm2": 9.43, "r²SCAN": {"nearest_site_of_the_clean_cell_A": 1.88, "guest_to_neighbours_A": {"Cu": [1.98, 1.98, 1.99, 2.0, 2.0, 2.0, 2.44, 2.45]}, "guest_Voronoi_volume_A3": 7.5, "largest_move_of_the_host_A": 0.1, "guest_Bader_charge_e": -1.03, "segregation_energy_eV": -0.76}}, {"form": "interstitial, 1.6 Å from the plane", "such_places_per_nm2": 18.87, "r²SCAN": {"nearest_site_of_the_clean_cell_A": 1.73, "guest_to_neighbours_A": {"Cu": [1.9, 1.9, 1.91, 1.91, 1.91, 1.95]}, "guest_Voronoi_volume_A3": 7.0, "largest_move_of_the_host_A": 0.18, "guest_Bader_charge_e": -1.0, "segregation_energy_eV": -0.18}}, {"form": "interstitial, 2.3 Å from the plane", "such_places_per_nm2": 18.87, "r²SCAN": {"nearest_site_of_the_clean_cell_A": 1.28, "guest_to_neighbours_A": {"Cu": [1.96, 1.97, 1.97, 1.97, 1.98, 1.99, 2.33]}, "guest_Voronoi_volume_A3": 7.4, "largest_move_of_the_host_A": 1.3, "guest_Bader_charge_e": -1.02, "segregation_energy_eV": -0.04}}, {"form": "interstitial, 2.8 Å from the plane", "such_places_per_nm2": 18.87, "r²SCAN": {"nearest_site_of_the_clean_cell_A": 1.76, "guest_to_neighbours_A": {"Cu": [1.9, 1.9, 1.9, 1.91, 1.91, 1.91]}, "guest_Voronoi_volume_A3": 6.9, "largest_move_of_the_host_A": 0.14, "guest_Bader_charge_e": -1.01, "segregation_energy_eV": -0.03}}, {"form": "interstitial, 3.8 Å from the plane", "such_places_per_nm2": 18.87, "r²SCAN": {"nearest_site_of_the_clean_cell_A": 1.77, "guest_to_neighbours_A": {"Cu": [1.9, 1.9, 1.9, 1.9, 1.92, 1.92]}, "guest_Voronoi_volume_A3": 6.9, "largest_move_of_the_host_A": 0.13, "guest_Bader_charge_e": -1.01, "segregation_energy_eV": 0.01}}, {"form": "off its site, on the plane, with one Cu site (the roomiest) left empty 1.9 Å away", "such_places_per_nm2": 9.43, "r²SCAN": {"site_without_the_guest": {"neighbours": "12 Cu at a mean 2.57 Å", "Voronoi_volume_A3": 12.1}, "guest_off_that_site_A": 1.85, "guest_to_neighbours_A": {"Cu": [1.95, 1.97, 1.98, 2.01, 2.02, 2.33, 2.36]}, "guest_Voronoi_volume_A3": 9.5, "largest_move_of_the_host_A": 0.12, "guest_Bader_charge_e": -0.95, "segregation_energy_eV": 0.49}}], "lowest_form": {"segregation_energy_eV": {"r²SCAN": -0.76, "PBEsol": -0.79, "RPBE": -0.54}, "agreement": "The methods agree on the sign. In r²SCAN, PBEsol and RPBE the boundary binds the guest. They span 0.25 eV, or 32% of the largest."}, "cohesion": {"method": "The cell is parted at the weakest cut that was found for the clean boundary (others may be as weak) by 13 Å of vacuum, with a dipole correction, and relaxed. The change in the work of separation is the guest's energy on the faces less that in its lowest form at the boundary (Rice and Wang's measure), so a positive one strengthens it and a negative one embrittles it. This is ideal brittle parting, with no plasticity, and it matters only as far as the guest gathers there. r²SCAN relaxed 3 of the potential's forms on the faces.", "lab_check": "This sort passed its lab check, of the sign of a guest's effect on cohesion in metals. Most of those measurements are loose, and the size of the change is unchecked.", "with_the_guest_in_its_lowest_form_on_or_just_under_either_face": {"form": "added, in the outermost plane of a face", "r²SCAN": {"guest_to_neighbours_A": {"Cu": [1.87, 1.87, 1.9, 1.9, 2.14]}, "largest_move_of_the_host_A": 0.16, "guest_Bader_charge_e": -0.91, "change_in_work_function_eV": 0.07, "segregation_energy_eV": -0.81}, "change_in_work_of_separation_eV_per_guest": {"r²SCAN": -0.05, "PBEsol": 0.0, "RPBE": -0.08}, "at_this_coverage": {"r²SCAN": {"J_m2": -0.01, "percent_of_the_clean_work": -0.3}}, "agreement": "In RPBE it lowers the work of separation of the boundary. In r²SCAN and PBEsol the value is within 0.05 eV of zero. They span 0.08 eV, or 100% of the largest."}, "with_the_guest_left_where_that_cut_finds_it": "the same form"}, "structure": {"about": "The lowest form at the boundary, relaxed in r²SCAN, in Å, from the guest outwards. The boundary is normal to z.", "cell": [[5.057, -8.386, 0.0], [5.057, 8.386, 0.0], [0.0, 0.0, 24.006]], "atoms": "C 0.00 0.00 0.00; Cu -1.31 1.48 0.01; Cu 1.31 1.48 0.00; Cu 1.30 -0.90 -1.22; Cu -1.31 -0.89 -1.21; Cu -1.30 -0.89 1.23; Cu 1.30 -0.89 1.22; Cu 0.00 1.06 -2.20; Cu 0.00 1.06 2.21; Cu 0.00 -2.85 0.01; Cu 2.55 1.06 -2.22; Cu -2.56 1.06 -2.22; Cu 2.55 1.06 2.23; Cu -2.55 1.06 2.23; Cu -0.01 -1.25 -3.34; Cu 0.00 3.36 -1.19; Cu 0.00 -1.25 3.35; Cu 0.00 3.36 1.20; Cu -2.54 -2.80 0.00; Cu 2.54 -2.80 0.00; Cu -1.27 -3.15 -2.22; Cu -3.80 1.42 0.00; Cu 1.26 -3.15 -2.22; Cu 1.27 -3.15 2.23; Cu 3.81 1.41 0.00; Cu -1.27 -3.15 2.23; Cu 3.80 -0.87 -1.20; Cu -3.80 -0.86 1.20; Cu 3.81 -0.86 1.20; Cu -3.81 -0.86 -1.20; Cu 2.54 3.33 -1.19; Cu -2.54 3.33 -1.19; Cu 2.54 3.33 1.20; Cu -2.54 3.33 1.20; Cu 2.53 -1.24 -3.34; Cu -2.54 -1.24 -3.33; Cu 2.53 -1.24 3.34; Cu -2.54 -1.24 3.34; Cu 1.25 0.67 -4.37; Cu -1.27 0.67 -4.37; Cu 1.26 0.68 4.38; Cu -1.27 0.67 4.38; Cu 1.26 2.95 -3.32; Cu -1.27 2.96 -3.32; Cu -1.27 2.96 3.33; Cu 1.26 2.96 3.33; Cu 0.00 -5.06 -1.20; Cu 0.00 -5.06 1.21; Cu 0.00 5.62 0.01; Cu -0.01 -3.52 -4.39; Cu 0.00 -3.52 4.40; Cu 3.79 0.67 -4.39; Cu -1.27 5.25 -2.21; Cu 1.26 5.26 -2.21; Cu -1.27 5.25 2.21; Cu 3.79 0.67 4.39; Cu 1.27 5.26 2.21; Cu -3.80 0.67 -4.39; Cu 1.25 -1.62 -5.48; Cu -3.80 0.67 4.40; Cu -1.28 -1.62 -5.47; Cu 1.26 -1.62 5.48; Cu -1.27 -1.62 5.48; Cu -0.01 2.57 -5.47; Cu -0.01 2.57 5.48; Cu 2.52 -3.52 -4.38; Cu -2.54 -3.52 -4.38; Cu 2.53 -3.52 4.39; Cu -2.54 -3.52 4.39; Cu 1.26 -5.43 -3.34; Cu -1.27 -5.43 -3.34; Cu 1.26 -5.43 3.35; Cu -1.26 -5.43 3.35; Cu -0.02 0.29 -6.53; Cu -0.01 0.29 6.54; Cu -0.01 4.87 -4.37; Cu 0.00 4.87 4.38; Cu 2.52 2.57 -5.48; Cu -2.54 2.57 -5.48; Cu 2.52 2.57 5.49; Cu -2.53 2.57 5.48; Cu 3.78 -1.62 -5.48; Cu 3.78 -1.62 5.49; Cu -3.80 -1.62 -5.48; Cu -3.80 -1.62 5.49; Cu 2.51 0.29 -6.53; Cu 2.52 0.29 6.54; Cu -2.54 0.29 -6.53; Cu -2.54 0.29 6.54; Cu -0.01 -7.33 -2.21; Cu 0.00 -7.33 2.22; Cu 1.25 -3.90 -6.54; Cu -1.28 -3.91 -6.54; Cu 1.25 -3.91 6.54; Cu -1.28 -3.91 6.54; Cu -0.02 -2.00 -7.63; Cu -0.01 7.15 -3.34; Cu 0.00 7.15 3.35; Cu -0.02 -2.01 7.64; Cu -0.01 -5.81 -5.48; Cu -0.01 -5.81 5.49; Cu 1.25 4.48 -6.53; Cu -1.28 4.48 -6.53; Cu 1.25 4.48 6.54; Cu -1.27 4.48 6.54; Cu 1.25 2.19 -7.63; Cu -1.28 2.19 -7.63; Cu 1.25 2.19 7.64; Cu -1.28 2.19 7.64; Cu 2.51 -2.01 -7.63; Cu 2.51 -2.01 7.64; Cu -2.55 -2.00 -7.63; Cu -2.54 -2.01 7.64; Cu 1.24 -0.09 -8.67; Cu -1.29 -0.09 -8.67; Cu 1.25 -0.09 8.68; Cu -1.28 -0.09 8.68; Cu 3.77 -0.10 -8.67; Cu 3.77 -0.09 8.68; Cu -3.81 -0.09 -8.68; Cu -3.81 -0.09 8.68; Cu -0.02 4.10 -8.68; Cu -0.02 4.10 8.69; Cu -0.02 -4.29 -8.68; Cu -0.02 -4.29 8.68; Cu 1.25 -6.20 -7.63; Cu 2.51 4.10 -8.67; Cu -1.28 -6.20 -7.63; Cu 1.25 -6.20 7.64; Cu -1.28 -6.20 7.64; Cu 2.51 4.10 8.68; Cu -2.55 4.10 -8.67; Cu -2.55 4.10 8.68; Cu -0.02 6.38 -7.63; Cu -0.02 6.38 7.64; Cu -0.02 1.81 -9.80; Cu -0.02 1.81 9.80; Cu 1.24 -2.39 -9.80; Cu -1.29 -2.39 -9.80; Cu 1.24 -2.39 9.81; Cu -1.29 -2.38 9.81; Cu 2.50 1.81 -9.80; Cu 2.51 1.81 9.81; Cu -2.55 1.81 -9.80; Cu -2.55 1.81 9.81; Cu -0.02 -8.10 -6.54; Cu -0.01 -8.10 6.55; Cu -0.03 -0.47 -10.80; Cu -0.03 -0.47 10.81; Cu 2.50 -0.47 -10.80; Cu 2.50 -0.47 10.81; Cu -2.55 -0.47 -10.80; Cu -2.55 -0.47 10.81; Cu 1.24 3.72 -10.80; Cu -1.29 3.72 -10.80; Cu 1.24 3.72 10.81; Cu -1.29 3.72 10.81; Cu 1.24 6.00 -9.80; Cu -1.29 6.00 -9.80; Cu 1.24 6.00 9.81; Cu -1.29 6.00 9.81; Cu -0.02 -6.58 -9.80; Cu -0.02 -6.58 9.81; Cu 1.24 -4.66 -10.80; Cu -1.29 -4.66 -10.80; Cu 1.24 -4.66 10.81; Cu -1.29 -4.66 10.81; Cu 1.24 1.45 -12.00; Cu -1.29 1.45 -12.00; Cu -0.03 -2.74 -12.00; Cu 2.50 -2.74 -12.00; Cu -2.55 -2.74 -12.00; Cu 3.77 1.45 -12.00; Cu -3.82 1.45 -12.00; Cu -0.03 5.64 -12.00; Cu -0.03 7.92 -10.80; Cu -0.03 7.92 10.81"}, "run_times": ["relaxations with the learned potential PET-MAD, which propose the guest's sites, 3 runs (108 to 176 atoms): 87 to 549 s each on 16 vCPUs (AMD EPYC, Intel Xeon).", "r²SCAN relaxation, 4 runs (108 to 176 atoms): 95 to 194 s each on 8 vCPUs (AMD EPYC).", "r²SCAN single point, with a search for lower electronic states, in the DFT code, 2 runs (108 to 176 atoms): 354 to 761 s each on 16 vCPUs (AMD EPYC).", "r²SCAN single point, with a search for lower electronic states, in the DFT code, 6 runs (109 to 177 atoms): 40 to 83 s each on one H100.", "r²SCAN single point, with a search for lower electronic states, in the DFT code, 4 runs (108 to 177 atoms): 35 to 92 s each on one H200.", "PBEsol stresses of the perfect crystal, for its lattice, in the DFT code (1 atoms): 4 s on 16 vCPUs (AMD EPYC).", "PBEsol single point, with a search for lower electronic states, in the DFT code, 2 runs (108 to 109 atoms): 428 to 594 s each on 8 vCPUs (AMD EPYC).", "RPBE stresses of the perfect crystal, for its lattice, in the DFT code (1 atoms): 5 s on 16 vCPUs (AMD EPYC).", "RPBE single point, with a search for lower electronic states, in the DFT code, 2 runs (108 to 109 atoms): 426 to 596 s each on 8 vCPUs (AMD EPYC).", "r²SCAN relaxation, 9 runs (176 to 177 atoms): 9 to 20 s each on one H200.", "r²SCAN relaxation, 5 runs (176 to 177 atoms): 10 to 17 s each on one H100.", "PBEsol single point, with a search for lower electronic states, in the DFT code, 3 runs (176 to 177 atoms): 26 to 36 s each on one H200.", "PBEsol single point, with a search for lower electronic states, in the DFT code (176 atoms): 26 s on one H100.", "RPBE single point, with a search for lower electronic states, in the DFT code, 3 runs (176 to 177 atoms): 27 to 34 s each on one H100.", "r²SCAN relaxation (176 atoms): 170 s on 16 vCPUs (AMD EPYC).", "RPBE single point, with a search for lower electronic states, in the DFT code (176 atoms): 33 s on one H200."]}